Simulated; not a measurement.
{"formula": "LiMgRhH6", "space_group": "P-43m", "property": "orbital make-up of the electronic states", "method": {"name": "r²SCAN, with Löwdin's projections of the states", "program": "our DFT code", "known_error": "In our tests on 61 crystals, our DFT code and VASP agreed within 0.05 eV on a centre and 1 point on a share nine times in ten, but another choice of orbitals often changes a share by 10 to 60% of itself, and typically moves a centre by 0.1 eV, or by 0.3 for an early metal's d and 0.7 for a metal's p."}, "notes": ["Our DFT code projects the states on free atoms' orbitals, made orthogonal by Löwdin's method, and our own script averages over energy, so counts and shares are approximate.", "A shell's centre is the mean energy of the middle 80% of its filled states, over all its element's atoms, and its marks are the means around their 10% and 90% points. Its count includes its share of the bonds, so a formally empty shell has one too.", "Energies are from the valence-band top, and states are counted down to −12 eV. A shell may have gaps between its marks, so its centre is a mean and needn't be a level. Weight in a distant band can pull a mark far out, and the centre too.", "The shares of the highest filled and the lowest empty state are means over any states that are degenerate with them. Those within 0.3 eV can differ, since a flatter band nearby can outweigh that state.", "The rest of the states lies in shells that aren't named, such as most elements' outer s, or in no orbital, as between the atoms. Most metals' empty p shells aren't projected on, so their neighbours' counts and shares take in part of that weight.", "The remaining notes are on the crystal's structure and ground state.", "The gap in r²SCAN is typically 20 to 30% too narrow, by our tests."], "structure": {"cell": {"a": 6.612}, "sites": [["Li", "1a", 0, 0, 0], ["Li", "3d", 0.5, 0, 0], ["Mg", "1b", 0.5, 0.5, 0.5], ["Mg", "3c", 0, 0.5, 0.5], ["Rh", "4e", 0.2581, 0.2581, 0.2581], ["H", "12i", 0.2512, 0.2512, 0.505], ["H", "12i", 0.2529, 0.2529, 0.0113]], "relaxed_in": "r²SCAN", "starting_structure": "a guess, made by putting other elements into another crystal's structure, and relaxing or resizing it with learned potentials"}, "values": {"filled_shells": {"Rh 4d": {"electrons_per_atom": 8.4, "centre_eV": -1.87, "lower_mark_eV": -4.4, "upper_mark_eV": -0.7}, "H 1s": {"electrons_per_atom": 1.3, "centre_eV": -2.63, "lower_mark_eV": -5.6, "upper_mark_eV": -0.4}}, "shares_within_0.3_eV_of_the_valence_band_top_percent": {"H 1s": 88, "Rh 4d": 7, "the rest": 6}, "shares_within_0.3_eV_of_the_conduction_band_bottom_percent": {"H 1s": 50, "Rh 4d": 38, "the rest": 12}, "shares_of_the_highest_filled_state_percent": {"H 1s": 94, "the rest": 5}, "shares_of_the_lowest_empty_state_percent": {"H 1s": 50, "Rh 4d": 40, "the rest": 10}}, "ground_state": {"method": "r²SCAN", "program": "our DFT code", "energy_above_hull_meV_per_atom": 0, "magnetic_order": "none"}, "run_times": {"this_property": ["Our DFT code, r²SCAN single point with density of states (36 atoms, 4×4×4 k-mesh, 9×9×9 k-mesh for the density of states): 18 s on 16 vCPUs (AMD EPYC)."]}}